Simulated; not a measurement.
{"subject": "The ideal tensile strength of the Σ5 (210)[001] symmetric tilt boundary of Cu (fcc), with Mn in place of Cu", "series": ["Tensile strength of the Σ5 (210)[001] symmetric tilt boundary of Cu (fcc) with guests, at 7.0 atoms per nm²", "Tensile strength of grain boundaries of Cu (fcc) with Mn"], "method": "Plane-wave PAW DFT in VASP 6.6.1 (our patched build, which its runs name), at 0 K, without vibrations or spin–orbit coupling. A periodic bicrystal is stretched along its boundaries' normal, with its width held at the bulk's and no shear strain, and its atoms are relaxed at each step. The strength is the highest normal stress on that path. r²SCAN, PBEsol and RPBE each have a path of their own, on their own lattice and with their own random shaking. The cell is too small for a crack or a dislocation to start locally, so this is an ideal strength, far above a real one. The cell has 30 sites, is 3.6 Å across at its narrowest, and has two equivalent boundaries about 12 Å apart. Their starting form was proposed by a search on potentials, relaxed by DFT in our DFT code, and scaled to VASP's lattice. Strains count from that clean cell's height. Each boundary has one Mn atom for every 0.14 nm², started at the site that was lowest for it in a wider cell, though another may be lower at this coverage. Whether so much would gather there isn't tested. A large guest's path starts compressed, and that of a small one on a site may start stretched. The clean boundary is pulled in the same cell, which may be wider than its smallest repeat, and so weaker. The steps are of 3% strain, until the stress has fallen by a fifth, or for three steps after its highest. A bicrystal goes on past such a fall while it has slid more than it has opened, and for up to six steps after its highest while its stress is rising again. Two more, of 1.5% and 0.75%, then start from the highest point so far, and from any earlier peak that it fell a fifth from. Each step's start is shaken by 0.02 Å, and relaxed without symmetry, by an optimiser of ours, to 0.008 eV/Å, or until its stress is 30% under the highest. So a stress that is marked as not fully relaxed shows only where we stopped, and might have fallen to nothing. No test for saddles follows, and the highest point usually lies slightly past an instability. The datasets are Cu and Mn_pv, the cutoff is 450 eV, and the Gaussian smearing is 0.15 eV. The bicrystal's mesh is 9×7×1. Stresses are corrected for the basis's own (Pulay) stress, which was found from the bulk's energies, and is +0.9 GPa in r²SCAN. The k-points that are listed for the lattice's runs are counted before the crystal's symmetry reduced them. At each step the guests start with large parallel moments, from a rough run with a Hubbard U, which the path itself doesn't have.", "known_errors": "In our tests, other shaking and a finer k-mesh changed 15 strengths of six boundaries by a median 2%, but one by over 10% (Cu with Bi), and moved Cu's stresses before the peak by up to 9% of its strength, and Al's by about 5%. Merely rerunning an Ir boundary that rearranges changed its strength by up to 12%. Doubling the cell's narrow side lowered the strength of Mo's Σ5 (310) by 11%, and made the Σ3 (111) of Mo and W give way sooner too, but didn't change that of NiAl's Σ5 (310). A second code, our DFT code, with the unstretched cell's height and shear relaxed, gave seven r²SCAN strengths from 5% lower to 0.5% higher. ", "lab_check": "This sort passed its lab check, of the sign of a guest's effect in metals, but with no margin. By the median of two or three boundaries, r²SCAN had the right sign for 36 of 37 pairs of guest and metal that mechanical tests find embrittled, and for 4 of 6 that they find strengthened. Three of those six changes are within 2% of zero, and it wrongly has Th weaken Ir by about 30%. Two more pairs had too few values. Most of the measurements are loose, and the strengths' sizes are unchecked.", "the_clean_boundary": {"strain_percent_and_stress_GPa": {"r²SCAN": [[0.0, 0.1], [3.0, 5.1], [6.0, 9.4], [9.0, 12.8], [12.0, 15.6], [15.0, 17.8], [16.5, 18.8], [17.25, 19.2], [18.0, 10.7, "not fully relaxed"]], "PBEsol": [[0.0, 0.2], [3.0, 5.4], [6.0, 9.8], [9.0, 13.3], [12.0, 16.2], [15.0, 18.5], [18.0, 20.2], [21.0, 21.4], [21.75, 14.6, "not fully relaxed"], [22.5, 15.1, "not fully relaxed"], [24.0, 14.5, "not fully relaxed"]], "RPBE": [[0.0, -0.2], [3.0, 3.8], [6.0, 7.1], [9.0, 9.7], [12.0, 11.7], [15.0, 13.4], [18.0, 14.8], [18.75, 9.6, "not fully relaxed"], [19.5, 9.9, "not fully relaxed"], [21.0, 9.8, "not fully relaxed"]]}, "strength_GPa": {"r²SCAN": 19.2, "PBEsol": 21.4, "RPBE": 14.8}, "r²SCAN_at_the_highest_stress": {"mean_sideways_stress_GPa": 13.2, "shear_stress_on_the_plane_GPa": 0.0}, "r²SCAN_structures": {"most_stretched_bond": {"atoms": "Cu–Cu", "length_A": {"at_0_percent": 2.66, "at_the_highest_stress": 3.28}, "its_nearer_atom_from_a_boundary_A": 0.0}, "roomiest_hole": {"at_0_percent": {"radius_to_the_nearest_nucleus_A": 2.0, "that_atom's_first_distance_from_a_boundary_A": 2}, "at_the_highest_stress": {"radius_to_the_nearest_nucleus_A": 2.3, "that_atom's_first_distance_from_a_boundary_A": 0}, "at_18_percent_not_fully_relaxed": {"radius_to_the_nearest_nucleus_A": 2.9, "that_atom's_first_distance_from_a_boundary_A": 2}}, "largest_sideways_slip_between_neighbours_A": {"at_the_highest_stress": 0.1, "at_18_percent_not_fully_relaxed": 0.7}}}, "the_boundary_with_Mn": {"strain_percent_and_stress_GPa": {"r²SCAN": [[0.0, -4.2], [3.0, 1.5], [6.0, 6.3], [9.0, 10.5], [12.0, 13.8], [15.0, 16.4], [18.0, 17.9], [19.5, 18.2], [20.25, 12.5, "not fully relaxed"], [21.0, 12.0, "not fully relaxed"]], "PBEsol": [[0.0, -2.9], [3.0, 2.8], [6.0, 7.7], [9.0, 11.8], [12.0, 15.1], [15.0, 17.7], [18.0, 19.5], [21.0, 20.5], [22.5, 20.5], [23.25, 14.0, "not fully relaxed"], [24.0, 13.9, "not fully relaxed"]], "RPBE": [[0.0, -2.6], [3.0, 1.8], [6.0, 5.5], [9.0, 8.6], [12.0, 11.1], [15.0, 13.0], [18.0, 14.3], [21.0, 15.0], [22.5, 15.0], [23.25, 9.8, "not fully relaxed"], [24.0, 10.5, "not fully relaxed"]]}, "strength_GPa": {"r²SCAN": 18.2, "PBEsol": 20.5, "RPBE": 15.0}, "r²SCAN_at_the_highest_stress": {"mean_sideways_stress_GPa": 11.5, "shear_stress_on_the_plane_GPa": 0.0, "largest_moment_in_a_PAW_sphere_muB": 4.4}, "r²SCAN_structures": {"most_stretched_bond": {"atoms": "Cu–Cu", "length_A": {"at_0_percent": 2.33, "at_the_highest_stress": 3.07}, "its_nearer_atom_from_a_boundary_A": 1.2}, "roomiest_hole": {"at_0_percent": {"radius_to_the_nearest_nucleus_A": 2.0, "that_atom's_first_distance_from_a_boundary_A": 2}, "at_the_highest_stress": {"radius_to_the_nearest_nucleus_A": 2.3, "that_atom's_first_distance_from_a_boundary_A": 0}, "at_21_percent_not_fully_relaxed": {"radius_to_the_nearest_nucleus_A": 2.6, "that_atom's_first_distance_from_a_boundary_A": 1}}, "largest_sideways_slip_between_neighbours_A": {"at_the_highest_stress": 0.1, "at_21_percent_not_fully_relaxed": 1.5}}}, "result": {"strength_GPa": {"r²SCAN": 18.2, "PBEsol": 20.5, "RPBE": 15.0}, "change_from_the_clean_boundary_percent": {"r²SCAN": -5.0, "PBEsol": -3.9, "RPBE": 1.6}, "agreement": "The methods span 27% of the highest strength. In r²SCAN, PBEsol and RPBE it's within 10% of the clean boundary, which is too close to tell."}, "structure": {"about": "The bicrystal at its highest stress, relaxed in r²SCAN, in Cartesian Å. Its boundaries began near 0.5 and 0.0 of its height.", "cell": [[3.583, 0.0, 0.0], [-1.791, 4.006, 0.0], [0.0, 0.0, 29.558]], "atoms": ["Cu 0.90 2.32 1.53", "Cu 2.69 0.70 2.45", "Cu -0.89 3.12 3.33", "Cu 0.90 1.54 4.22", "Cu 0.90 3.96 5.14", "Cu -0.90 2.37 6.03", "Cu 0.90 0.79 6.93", "Cu 0.90 3.21 7.84", "Cu 2.69 1.62 8.74", "Cu 0.90 0.04 9.64", "Cu 0.90 2.46 10.56", "Cu 2.69 0.88 11.45", "Cu -0.89 3.30 12.33", "Cu 0.90 1.68 13.24", "Cu 0.90 1.68 16.31", "Cu -0.89 3.30 17.22", "Cu 2.69 0.88 18.10", "Cu 0.90 2.46 18.99", "Cu 0.90 0.04 19.92", "Cu 2.69 1.63 20.81", "Cu 0.90 3.21 21.71", "Cu 0.90 0.79 22.62", "Cu -0.89 2.38 23.52", "Cu 0.90 3.96 24.41", "Cu 0.90 1.54 25.34", "Cu -0.89 3.12 26.23", "Cu 2.69 0.70 27.10", "Cu 0.90 2.32 28.02", "Mn 2.69 0.10 14.76", "Mn -0.89 3.89 0.01"]}, "run_times": ["r²SCAN stresses of the perfect crystal, for its lattice, in VASP (1 atoms): 138 s on 16 vCPUs (AMD EPYC).", "PBEsol stresses of the perfect crystal, for its lattice, in VASP (1 atoms): 50 s on 16 vCPUs (AMD EPYC).", "RPBE stresses of the perfect crystal, for its lattice, in VASP (1 atoms): 86 s on 16 vCPUs (AMD EPYC).", "r²SCAN relaxation in VASP, 19 runs (30 atoms): 1,199 to 8,734 s each on 32 vCPUs (AMD EPYC, Intel Xeon).", "PBEsol relaxation in VASP, 22 runs (30 atoms): 342 to 9,305 s each on 32 vCPUs (AMD EPYC, Intel Xeon).", "RPBE relaxation in VASP, 21 runs (30 atoms): 472 to 6,047 s each on 32 vCPUs (AMD EPYC, Intel Xeon)."]}